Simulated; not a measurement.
{"formula": "Ba6Sc2W3O18", "space_group": "R-3m", "property": "effective masses", "method": {"name": "r²SCAN without spin–orbit coupling or phonons, as the bare bands' conductivity masses, averaged over each edge's carriers at 300 K", "program": "The DFT code and BoltzTraP2 26.3.1", "known_error": "We have no test on bands as narrow as its holes', whose masses depend strongly on the functional, and whose real carriers often hop as small polarons, while in our tests the electrons' masses of 12 semiconductors were 8% off HSE06's."}, "notes": ["A carrier's mass is the harmonic mean over directions.", "The distance to the next band is the least at one k-point, among the states within 0.1 eV of the edge.", "Spin–orbit coupling on its heavy atoms can change the masses markedly.", "Values are capped at 50 mₑ. A heavier mass is only rough, and the interpolation's noise can make it far too light.", "Coordinates of k are in the reciprocal axes of the conventional cell.", "The remaining notes are on the crystal's structure and ground state.", "In a wide-gap oxide of Ti, V, Nb, Ta, Mo or W, the gap in r²SCAN is typically 0 to 15% below the measured edge of absorption, by our tests."], "caution": "Some of these results are doubtful; see the notes after them.", "structure": {"cell": {"a": 5.783, "c": 42.247}, "sites": [["Ba", "6c", 0, 0, 0.0858], ["Ba", "6c", 0, 0, 0.1883], ["Ba", "6c", 0, 0, 0.3627], ["Sc", "6c", 0, 0, 0.2752], ["W", "3a", 0, 0, 0], ["W", "6c", 0, 0, 0.4477], ["O", "18h", 0.1581, 0.8419, 0.9738], ["O", "18h", 0.1593, 0.8407, 0.4169], ["O", "18h", 0.1588, 0.8412, 0.5309]], "relaxed_in": "r²SCAN", "starting_structure": "a guess, made by putting other elements into another crystal's structure, and relaxing or resizing it with learned potentials"}, "values": {"electron_mass_mₑ": 2.0, "electron_masses_by_direction_mₑ": {"in the ab plane": 1.3, "along c": "over 50"}, "electron_density_of_states_mass_mₑ": 8.9, "effective_density_of_conduction_states_at_300_K_per_cm3": 6.7e+20, "conduction_bottom_at": "zone-boundary point k = (0.5, 0, 0.5)", "distance_to_the_next_conduction_band_eV": 0.01, "hole_mass_mₑ": 4.0, "hole_masses_by_direction_mₑ": {"in the ab plane": 3.2, "along c": 8.5}, "hole_density_of_states_mass_mₑ": 6.6, "effective_density_of_valence_states_at_300_K_per_cm3": 4.2e+20, "valence_top_at": "Γ", "distance_to_the_next_valence_band_eV": 0.0}, "ground_state": {"method": "r²SCAN", "program": "dft", "energy_above_hull_meV_per_atom": 0, "magnetic_order": "none"}, "notes_on_the_results": {"notes": ["Electrons, whose edge lies at the zone-boundary point k = (0.5, 0, 0.5): 1.31 mₑ in the ab plane and 160 along c, with a harmonic mean of 1.95. Their density-of-states mass, with all bands and valleys, is 8.94 mₑ. At the edge's own wavevector, the next band lies 0.70 eV higher. Among the states within 0.1 eV of the edge, that vertical distance falls to about 0.01 eV.", "With spin–orbit coupling the conduction bottom is at Γ, so the electrons' masses may differ from these."]}, "run_times": {"this_property": ["r²SCAN single point with band energies, 6 runs (29 atoms, 32 k-points): from 10 s (bands at 19 k-points) to 59 s (bands at 320 k-points) on 16 vCPUs (AMD EPYC), summing to 3.4 min.", "r²SCAN single point with band energies (29 atoms, 32 k-points, bands at 2 k-points): 24 s on 4 vCPUs (AMD EPYC).", "BoltzTraP2, band interpolation and Boltzmann transport (29 atoms, 10 bands, 462 irreducible k-points): 16 s on 4 vCPUs (AMD EPYC).", "Together these used 56 vCPU-minutes."]}}